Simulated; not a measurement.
{"property": "nucleation of a metal on a surface: a small cluster, flat against heaped", "metal": "Ta", "atoms": 2, "substrate": "bare WC(0001), ending in W", "series": ["Ta clusters on bare WC(0001), ending in W, by the number of atoms", "Clusters of 2 atoms on bare WC(0001), ending in W, by the metal", "Clusters of 2 Ta atoms, by the substrate"], "slab": "The slab was cut from the bulk crystal, with 7 atomic layers, and W outermost on both sides. The lowest 3 are held at the bulk's places. Its cell has 84 atoms.", "method": "Plane-wave PAW DFT, with a dipole correction, a 3×3 k-mesh and 0.15 eV of Gaussian smearing, from which the energies are extrapolated to none. r²SCAN+rVV10 (cutoff 450 eV) chose the structures. RPBE (420 eV) and PBEsol (420 eV) relaxed those again wherever they give a value, with no wider search. All are on r²SCAN+rVV10's lattice. In the DFT code each final energy had a search for lower electronic states with collinear spins, which doesn't try every magnetic order. There is no spin–orbit, zero-point or thermal term, and no vibrations were calculated. The free atom is in each method's lowest state, which needn't be the real atom's.", "search": "The learned potentials PET-MAD-S v1.6.0 and PET-OMat-S v1.0.0 (with D3) and a third one relaxed 350 random, grown and altered starts, and any that split or came within 4.3 Å of its periodic image was dropped. r²SCAN+rVV10 at 450 eV on a 2×2 k-mesh shifted off Γ began to relax 8 of their low structures, and went on with 2, of which 1 had the full settings. A potential also chose some of the relaxations' steps, but every structure here ends on DFT's own forces (at most 0.06 eV/Å, or 0.08 in the other relaxed methods).", "definitions": "A cluster is heaped if an atom sits on top of others, or stands over 1.2 Å above one and clearly further from the slab, so an upright one counts. Any other is called flat, and can be tilted, puckered or even three-dimensional. Either may be a saddle. One under which a bond of the slab has parted counts apart, as reacted. Reactions, alloying and defects weren't searched for. But for their difference, the energies are of the lower of flat and heaped, and a positive binding is a gain.", "known_errors": "This method missed our own marks against measurements. In r²SCAN+rVV10, dimers' binding on metals had a median error of 47% (0.09 eV; always guessing the measured median gives 34%), too strong in 6 of 14, with the right sign in 10 of 11 changes over 0.1 eV. Lone atoms' binding, nearly all on metals, had a median error of 26% (0.53 eV; always guessing the measured median gives 15%), too strong in 21 of 26, with the right sign in 48 of 62 changes over 0.1 eV. Whether the flat cluster of six is the lower gave the observed wetting in 50 of 59 pairs, and wrongly said 'wets' in 9 and 'does not wet' in 0, while guessing that metals alone are wetted gets 50. No nitride, silica or passivated face was among these. A search of twice the effort from another seed, on 25 random pairs of this sort, ended over 0.1 eV lower for 8 of 129 structures and as much higher for 1 (by at most 1.2 eV, or 11% of that one's binding against free atoms). It found 6 forms that the first hadn't, and missed 3. With a denser mesh (and a metal one layer thicker) or a wider sheet, the binding per atom of 12 clusters of four against free atoms moved by at most 0.09 eV (2%). Heaped less flat moved by at most 0.11 eV (10% of its mean size), but for one case whose new search missed the lowest heap, by 2.0 eV.", "energies_eV": {"binding per atom, against lone adatoms": {"r²SCAN+rVV10": 0.26, "RPBE": 0.34, "PBEsol": 0.38}, "binding of the last atom, against a lone adatom": {"r²SCAN+rVV10": 0.52, "RPBE": 0.67, "PBEsol": 0.75}, "energy per atom over the bulk metal": {"r²SCAN+rVV10": 1.39, "RPBE": 1.3, "PBEsol": 1.4}, "binding per atom, against free atoms": {"r²SCAN+rVV10": 6.92, "RPBE": 6.17, "PBEsol": 7.54}}, "agreement_on_the_sign": {"binding per atom, against lone adatoms": "all 3 methods agree"}, "forms_not_found": {"heaped": "The potentials' search gave no heaped structure, so DFT tried none."}, "structures_in_r²SCAN+rVV10": {"surface_cell_ang": [[10.07, 0.0], [-5.04, 8.72]], "flat": {"shape": "a line", "raised_atoms": 0, "distances_between_neighbours_ang": [2.5], "each_atom's_nearest_in_the_slab_ang": ["W 2.54, W 2.63", "W 2.56, W 2.61"], "heights_over_the_clean_slab's_highest_atom_but_H_ang": [2.11, 2.12], "largest_move_of_a_slab_atom_but_H_ang": 0.07, "bader_charge_e": 0.3, "atoms'_Hirshfeld_moments_muB": [0.0, 0.0], "moment_of_the_cell_muB": 0.0, "work_function_eV": 3.6, "binding_within_the_cluster_lifted_off_and_frozen_eV": 3.42, "binding_of_that_frozen_cluster_to_the_slab_eV": 10.42, "distance_to_its_periodic_image_ang": 7.7, "atoms_from_its_middle_ang": ["Ta -1.19 -0.37 0.00", "Ta 1.19 0.37 0.00"], "nearest_slab_atoms_ang": ["W -2.56 -0.04 -2.12", "W 2.56 -0.08 -2.12", "W -0.03 1.41 -2.06", "W 0.01 -1.52 -2.05"]}}, "lone_adatom": {"binding_against_the_free_atom_eV": {"r²SCAN+rVV10": 6.66, "RPBE": 5.84, "PBEsol": 7.16}, "in_r²SCAN+rVV10": {"each_atom's_nearest_in_the_slab_ang": ["W 2.59, W 2.60, W 2.60"], "heights_over_the_clean_slab's_highest_atom_but_H_ang": [1.96], "largest_move_of_a_slab_atom_but_H_ang": 0.05, "bader_charge_e": 0.34, "atoms'_Hirshfeld_moments_muB": [0.0], "moment_of_the_cell_muB": 0.0, "work_function_eV": 4.11}}, "free_atom's_unpaired_electrons": {"r²SCAN+rVV10": 3.0, "RPBE": 3.0, "PBEsol": 3.0}, "bulk_metal_cohesive_energy_eV": {"r²SCAN+rVV10": 8.31, "RPBE": 7.48, "PBEsol": 8.93}, "clean_slab_in_r²SCAN+rVV10": {"work_function_eV": 5.18}, "run_times": ["relaxations with a learned potential, and not DFT, 5 runs (85 to 86 atoms): 1 to 9 s each on one shared H100.", "search for a cluster's structures on the learned potential PET-MAD-S v1.6.0, 2 runs (85 to 86 atoms): 157 to 357 s each on 8 vCPUs (Intel Xeon).", "search for a cluster's structures on the learned potential PET-OMat-S v1.0.0, 2 runs (85 to 86 atoms): 111 to 349 s each on 8 vCPUs (AMD EPYC, Intel Xeon).", "r²SCAN+rVV10 points of a first look at a cluster, in the DFT code, 4 runs (85 to 86 atoms): 92 to 110 s each on 8 vCPUs (AMD EPYC 9755).", "r²SCAN+rVV10 points of a first look at a cluster (first steps chosen on PET-MAD-S v1.6.0, corrected to them), in the DFT code, 6 runs (85 to 86 atoms): 96 to 155 s each on 8 vCPUs (AMD EPYC 9755).", "r²SCAN+rVV10 points of a first look at a cluster (first steps chosen on PET-OMat-S v1.0.0, corrected to them), in the DFT code, 2 runs (85 to 86 atoms): 88 to 165 s each on 8 vCPUs (AMD EPYC 9755).", "r²SCAN+rVV10 points that relax a cluster (first steps chosen on PET-MAD-S v1.6.0, corrected to them), in the DFT code (86 atoms): 225 s on 8 vCPUs (AMD EPYC 9755).", "r²SCAN+rVV10 points that relax a cluster, with the search for lower states, in the DFT code, 2 runs (85 to 86 atoms): 793 to 1,187 s each on 16 vCPUs (Intel Xeon).", "RPBE points that relax a cluster, with the search for lower states, in the DFT code, 2 runs (85 to 86 atoms): 349 to 720 s each on 16 vCPUs (AMD EPYC 9755, Intel Xeon).", "PBEsol points that relax a cluster, with the search for lower states, in the DFT code, 2 runs (85 to 86 atoms): 242 to 397 s each on 16 vCPUs (AMD EPYC, Intel Xeon).", "r²SCAN+rVV10 single points of a cluster lifted off its slab, with the search for lower states, in the DFT code (2 atoms): 143 s on 8 vCPUs (Intel Xeon).", "r²SCAN+rVV10 relaxation of a clean slab (84 atoms): 321 s on 16 vCPUs (AMD EPYC).", "test of whether clusters break a slab's bonds, on the learned potential PET-MAD-S v1.6.0 (88 atoms): 126 s on 4 vCPUs (Intel Xeon).", "test of whether clusters break a slab's bonds, on the learned potential PET-OMat-S v1.0.0 (88 atoms): 107 s on 4 vCPUs (Intel Xeon).", "drawing of a cluster's random starts, 8 runs (85 to 88 atoms): 3 to 4 s each on 4 vCPUs (Intel Xeon).", "RPBE relaxation of a clean slab, 2 runs (84 atoms): 19 to 276 s each on 16 vCPUs (AMD EPYC).", "PBEsol relaxation of a clean slab, 2 runs (84 atoms): 14 to 209 s each on 16 vCPUs (AMD EPYC).", "r²SCAN+rVV10 single point of a clean slab, with the search for lower states, in the DFT code (84 atoms): 375 s on 16 vCPUs (AMD EPYC).", "r²SCAN+rVV10 states of a free atom in the DFT code (1 atoms): 49 s on 8 vCPUs (AMD EPYC).", "r²SCAN+rVV10 relaxation of a bulk metal in the DFT code (1 atoms): 12 s on 8 vCPUs (AMD EPYC).", "RPBE single point of a clean slab, with the search for lower states, in the DFT code (84 atoms): 190 s on 16 vCPUs (AMD EPYC).", "RPBE states of a free atom in the DFT code (1 atoms): 17 s on 8 vCPUs (AMD EPYC).", "RPBE relaxation of a bulk metal in the DFT code (1 atoms): 9 s on 8 vCPUs (AMD EPYC).", "PBEsol single point of a clean slab, with the search for lower states, in the DFT code (84 atoms): 194 s on 16 vCPUs (AMD EPYC).", "PBEsol states of a free atom in the DFT code (1 atoms): 16 s on 8 vCPUs (AMD EPYC).", "PBEsol relaxation of a bulk metal in the DFT code (1 atoms): 8 s on 8 vCPUs (AMD EPYC)."]}